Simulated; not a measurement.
{"reaction": "GeH3CH3 + Al(CH3)3 → GeH2(CH3)2 + AlH(CH3)2", "what": "Exchange of ligands in the gas: H on Ge changes places with CH3 on the Al of Al(CH3)3.", "about": "One reaction of two uncharged molecules in the gas. The first is a precursor for atomic layer or chemical vapour deposition, a fragment of one or the product of its earlier exchanges, and the other a co-reactant, etchant, by-product or radical that it may meet. Such reactions run where doses overlap, and are only analogues of those on a surface. The reaction was listed by rule, so the same pair may react faster in another way, and its molecules may never have been made. Each is taken as a monomer, though some, such as BH3 and many of Al's, dimerise. Formulas show which atoms are joined, and no multiple bonds.", "method": {"program": "PySCF 2.15.1, in Gaussian basis sets with density fitting. Elements beyond Kr have scalar-relativistic core potentials, and lighter ones no relativity.", "search": "The learned potential OrbMol-v2 searched each molecule's shapes, conformers and spins. It sought the path from random guesses with the bonds half made, and by drawing the free molecules together, and followed each saddle down on both sides. Isomers of one complex are taken to interconvert freely.", "structures": "The lowest few forms of each molecule and the lowest path's saddles were relaxed in ωB97X-D3(BJ), in def2-TZVP with def2-SVP on C and H. So were that path's intermediates, and the reactants' complex and the deepest one where the potential binds them by over 34 kJ/mol, in one whole spin. That functional also gave the harmonic vibrations (by finite differences), the dipoles, the Mayer bond orders and the Hirshfeld charges, whose free atoms are spherical, spin-restricted Hartree–Fock ones.", "energies": "Single points on those structures in def2-TZVPD, with no counterpoise correction. ωB97M-V is the main method, and each molecule has the spin that is lowest in it. Open shells are unrestricted, and so is a singlet saddle, pair's complex or molecule with a partly filled d shell, where ωB97X-D3(BJ) finds that lower. Those states were tested for stability only in that functional, from which the others start. The d⁰ molecules of Cr, Ru and Os were tested too, unless a doubt says otherwise, but are taken as open shells only where all four functionals prefer that by 8 kJ/mol or more, since exact exchange favours it. Other singlet molecules are restricted and untested. r²SCAN has no exact exchange, and usually puts barriers too low. Spin–orbit coupling is left out, but for the levels of free O, OH and halogen atoms, which are from separate first-order PBE0 runs in our DFT code.", "CCSD(T)": "On restricted Hartree–Fock orbitals with a frozen core, in def2-TZVPP, plus MP2's change on going to def2-QZVPP. It isn't extrapolated to a complete basis. Transition metals' outer s and p shells, and the d shells of Ga to Br and In to I, are correlated in these valence bases with no counterpoise correction, which overbinds their saddles and complexes (by up to 26 kJ/mol, or 39%, in a few tests in MP2).", "thermal_terms": "Ideal gases at 1 bar, of rigid rotors with unscaled harmonic vibrations, each in one conformer. The entropy of modes under about 100 cm⁻¹ is damped by Grimme's formula. All the methods share these terms.", "rates": "Transition-state theory from the free reactants over each saddle, with Eckart's tunnelling. That is in series with their meeting, as hard spheres 5 Å across, and with the products' parting, by detailed balance with such a meeting (or for a single product, with its falling apart at kT/h). They're forward rates, in the limit of high pressure, with any complex in a steady state. An error of 10 kJ/mol changes one eightfold at 300 °C. The shared entropies' error can be tenfold too, and isn't in the spread."}, "known_errors": ["Against measurements on small molecules, ωB97M-V missed three of our five marks. Its reaction enthalpies are off by 7 kJ/mol on average (8%) in 27 cases with no transition metal, which passed, and by 20 (24%) in 14 with one, which missed. Its 16 rates of abstraction are off threefold on average, which passed. Its 12 other rates are off twentyfold, and their changes between like cases by 106%, which missed. The worst are its only two of transition metals: Ti(NMe2)4 with NH3 is ten million times too slow, for no known reason, and Fe(CO)4 with H2, which changes spin, 20,000 times too fast. Its 20 activation energies are off by 7 kJ/mol (42%), which missed. In that order CCSD(T), which lacks that Ti case, is off by 6%, 16%, elevenfold, eightfold and 21%. Four more cases have no calculated rate. Nearly all the rates are of silanes and germanes, and none is of Mo, W, Ru, Rh or Ir, nor of an exchange between centres, a silylation, an addition to an oxo or a transfer of O.", "In 47 random cases with a rate, most of them small, a separate search from other random starts gave one over ten times higher in 1 (2%), by 300,000 times, and over ten times lower in 2.", "DFT refines only the potential's lowest saddle for a stage, unless that fails. "], "molecules": {"GeH3CH3": {"spin": "singlet", "reacting_bonds": ["Ge–H 1.54 Å, order 0.96"], "charges_e": ["Ge +0.28"], "dipole_D": 0.73, "symmetry_number": 3}, "Al(CH3)3": {"spin": "singlet", "reacting_bonds": ["Al–C 1.96 Å, order 1.05"], "dipole_D": 0.01, "symmetry_number": 6}, "GeH2(CH3)2": {"spin": "singlet", "reacting_bonds": ["Ge–C 1.95 Å, order 1.05"], "charges_e": ["Ge +0.32"], "dipole_D": 0.74, "symmetry_number": 2}, "AlH(CH3)2": {"spin": "singlet", "reacting_bonds": ["Al–H 1.59 Å, order 0.94"], "charges_e": ["Al +0.55"], "dipole_D": 0.75, "symmetry_number": 2}}, "reaction_enthalpy_at_298_K_kJ_mol": {"ωB97M-V": 14.6, "PW6B95-D3(BJ)": 14.9, "PBE0-D3(BJ)": 14.6, "r²SCAN-D4": 16.8, "CCSD(T)": 11.8, "range": "5.0 kJ/mol, 34% of their mean size", "signs": "agree"}, "of_which_zero_point_kJ_mol": 1.1, "reaction_entropy_at_298_K_J_mol_K": 6.7, "ωB97M-V_reaction_free_energy_at_1_bar_kJ_mol": {"100 °C": 11.9, "200 °C": 10.8, "300 °C": 9.7, "400 °C": 8.6}, "paths": [{"whole_spin": "singlet", "tries": 128, "path": "The lowest found. A lower one may exist.", "stages": [{"saddle_between": "the reactants' complex and the products' complex, by descents on the potential, whose saddle is like this one", "imaginary_mode_cm-1": "342i", "enthalpy_over_the_free_reactants_at_298_K_kJ_mol": {"ωB97M-V": 103.9, "PW6B95-D3(BJ)": 94.3, "PBE0-D3(BJ)": 89.7, "r²SCAN-D4": 89.9, "CCSD(T)": 104.8, "range": "15.1 kJ/mol, 16% of their mean size", "signs": "agree"}, "of_which_zero_point_kJ_mol": 10.0, "entropy_at_298_K_J_mol_K": -171.8, "parting": ["Ge–H 1.82 Å, order 0.38", "Al–C 2.09 Å, order 0.67"], "forming": ["Ge–C 2.37 Å, order 0.46", "Al–H 1.66 Å, order 0.49"], "other_bonds_between_the_two": ["Ge–Al 2.71 Å, order 0.28"], "charge_on_the_first_reactants_atoms_e": 0.06, "structure_Å": "C 0.00 0.00 0.00; H 0.76 -0.34 0.72; H -0.83 -0.72 0.01; H 0.46 0.03 -1.00; Ge -0.66 1.75 0.51; H -1.53 2.49 -0.53; H -1.68 1.52 1.68; H 0.68 2.55 -0.41; Al 1.65 3.14 0.81; C 3.27 2.04 0.87; H 3.05 0.96 0.92; H 3.90 2.20 -0.02; H 3.88 2.30 1.75; C 0.46 2.56 2.44; H 1.35 3.00 2.94; H -0.39 3.15 2.78; H 0.39 1.54 2.85; C 1.59 5.09 0.75; H 2.12 5.49 -0.13; H 0.55 5.47 0.70; H 2.06 5.53 1.64"}]}], "rates": {"°C": [100, 200, 300, 400], "log10_rate_constant_cm3_per_molecule_and_s": {"ωB97M-V": [-29.9, -26.6, -24.5, -22.9], "PW6B95-D3(BJ)": [-28.5, -25.6, -23.6, -22.2], "PBE0-D3(BJ)": [-27.9, -25.1, -23.2, -21.8], "r²SCAN-D4": [-27.9, -25.1, -23.2, -21.9], "CCSD(T)": [-30.0, -26.7, -24.6, -23.0], "range": [2.1, 1.6, 1.4, 1.2]}, "ωB97M-V_log10_chance_per_collision": [-20.4, -17.2, -15.1, -13.6], "ωB97M-V_limited_at_300_°C_by": "a saddle", "ωB97M-V_tunnelling_factor_at_the_highest_saddle": [1.1, 1.0, 1.0, 1.0]}, "run_times": ["search over shapes, conformers and spins, with the learned potential OrbMol-v2, 4 runs (8 to 13 atoms): 15 to 26 s each on 4 vCPUs (AMD EPYC, Intel Xeon).", "ωB97X-D3(BJ) relaxations and vibrations, and single points in four functionals, in PySCF, 4 runs (8 to 13 atoms): 82 to 320 s each on 4 vCPUs (AMD EPYC, Intel Xeon).", "search for a reaction's path, with the learned potential OrbMol-v2, 2 runs (21 atoms): 591 to 593 s each on 16 vCPUs (AMD EPYC).", "ωB97X-D3(BJ) saddle search and vibrations, and single points in four functionals, in PySCF (21 atoms): 1,367 s on 8 vCPUs (AMD EPYC).", "CCSD(T) in a triple-zeta basis, and MP2 in that and a quadruple-zeta one, in PySCF (21 atoms): 3,724 s on 32 vCPUs (AMD EPYC).", "CCSD(T) in a triple-zeta basis, and MP2 in that and a quadruple-zeta one, in PySCF, 2 runs (8 to 10 atoms): 70 to 158 s each on 4 vCPUs (AMD EPYC, Intel Xeon).", "CCSD(T) in a triple-zeta basis, and MP2 in that and a quadruple-zeta one, in PySCF, 2 runs (11 to 13 atoms): 311 to 398 s each on 8 vCPUs (AMD EPYC, Intel Xeon)."]}